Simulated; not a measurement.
{"step": "AlCl2* → AlCl* + Cl*", "face": "NiAl(110)", "method": "r²SCAN+rVV10 single points in two plane-wave PAW programs, our DFT code and VASP 6.6.1 (at 600 eV, mostly on its GW or hard potentials, with real-space projectors and from a rough start in RPBE), on a saddle and the minima on its two sides, as rev-vdW-DF2 made them from a learned potential's path. They share the slab of 64 atoms, the k-mesh and the smearing. Both values are without spin, so that they can be compared. rev-vdW-DF2 found no moment at the saddle, though r²SCAN may have a lower, magnetic state. The minima needn't be the lowest states of the reactants and products, and a star marks what is adsorbed. This tests the programs, and says nothing of the functional's own error.", "bonded": {"before": "Al to 2 Al and 2 Ni; Cl to 1 Al", "top": "Al to 2 Al and 2 Ni; Cl to 1 Al and 1 Ni", "after": "Al to 2 Al and 2 Ni; Cl to 1 Al and 1 Ni"}, "top_above_the_minimum_before_it_eV": {"our DFT code": 0.427, "VASP": 0.425, "difference": "0.002 eV, 0.5% of their mean size"}, "top_above_the_minimum_after_it_eV": {"our DFT code": 0.015, "VASP": 0.014, "difference": "0.001 eV, of values near zero"}, "run_times": ["r²SCAN+rVV10 single point on a slab in our DFT code, with a search for lower electronic states, 3 runs (67 atoms): 105 to 148 s each on 16 vCPUs (AMD EPYC)."]}